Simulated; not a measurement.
{"material": "Imma Zn₂SnO₄(001) [spinel (100)] on Fm-3m SnF₃(100)", "family": "junctions of semiconductors and insulators", "design": {"substrate": "SnF3", "film": "Zn2SnO4", "fit": 1}, "method": "One abrupt interface between two stoichiometric slabs in vacuum, at 0 K, with the film strained to the substrate. Indices are on the axes of each space group's standard setting. Each crystal was relaxed beforehand in r²SCAN+rVV10 in VASP. The learned potential PET-MAD ranked its faces and endings, and with D3 chose the arrangement, and but for magnetic metals and some other magnets set the film's thinning and inner displacements and each slab's far face, which DFT holds as they are. r²SCAN+rVV10 in our DFT code (PAW, 480 eV, dipole correction) relaxed up to 6 Å on each side of the interface, and the same atoms of each slab alone, for up to three pairs of endings. The values are those of the pair with the highest work of separation less the cost of its two cuts, which is the potential's less what the bare slabs gain in DFT. That pair's bare film is then compared, by its shape, with a table, made once beforehand, of the substrates that this library's calculations relaxed for the same cut of its face. Here the most like of them lies clearly above the lowest in a cell that tiles this one, of those with no more paired anions. So the film is also started from that lowest slab, strained to fit, and relaxed and run in the same way as the search's. It ends 0.24 J/m² lower, so the work of separation, the film's bare levels and the dipole are that film's. The field that carries the film's band edges to the interface in the joined cell is still fitted with the search's own film. Band edges are those of the unstrained bulk crystals in HSE06, plus any spin–orbit shift, lined up by the atoms' potentials in each slab's middle, and followed to the interface along any field there. The spin–orbit shifts of SnF₃ and Zn₂SnO₄ are from r²SCAN in VASP.", "check_against_measurements": {"summary": "The valence offsets were compared with published measurements on 103 pairs, whatever face was measured, and the conduction offsets on 40, many of them derived from measured gaps. They were 0.91 and 0.93 eV off (root mean square). Half of the valence offsets were within 0.38 eV, but 19 missed by over 1 eV, and the worst by 3.9 eV. Sorted afterwards, those with a face that is said to be made neutral by a partly filled plane, or with a warning of a field, did no better than predicting no change, and those with a gap of over 6 eV were about 1.2 eV off. The work and the dipole are unchecked. About a fifth of the library was added after this comparison: most of its magnets, ordered alloys and semimetals, every crystal of over 24 atoms, and those with Pr, Nd or a noble gas.", "properties": {"valence offset": {"bar": "missed, with a mean error in a change of 0.92 eV, against a bar of 0.35 and 1.76 for predicting no change", "least_change_taken_as_resolved": "0.95 eV"}, "conduction offset": {"bar": "missed, with a mean error in a change of 0.70 eV, against a bar of 0.35 and 1.42 for predicting no change", "least_change_taken_as_resolved": "0.95 eV"}}}, "known_limit": "Our DFT code often warns that a k-mesh, which is shifted off Γ, lacks the crystal's symmetry. For 107 bulk crystals with that warning, the HSE06 gaps were within 0.1 eV of VASP's. Its effect on the slabs is untested.", "warnings": ["Zn₂SnO₄ is a small ordered cell, which stands for a crystal whose mixed atoms are usually disordered. Its gap and band edges may differ from a random one's by a few tenths of an eV.", "Nothing tests how far the two crystals would react in time, or whether this interface could be grown. Other faces, endings or oxygen contents can give very different values."], "caution": "Some of these results are doubtful; see the notes after them.", "substrate": {"formula": "SnF3", "space_group": "Fm-3m", "lattice_lengths_A": [8.683, 8.683, 8.683], "face": "(100)", "cells_in_the_ending": 1, "outer_planes_before_relaxing": "F, Sn₂F₄ at 2.0 Å", "on_the_relaxed_bare_face": "each element's outermost atom lies at a depth of 0.0 Å for F and 1.7 Å for Sn", "hse06_gap_eV": 3.97, "r2scan_rvv10_gap_without_spin_orbit_coupling_eV": 3.2, "spin_orbit_coupling_included": true, "bare_ionisation_energy_eV": 8.16, "bare_electron_affinity_eV": 4.19}, "film": {"formula": "Zn2SnO4", "space_group": "Imma", "lattice_lengths_A": [5.984, 6.236, 8.66], "face": "(001)", "cells_in_the_ending": 1, "outer_planes_before_relaxing": "Zn, Zn₂O₄ at 0.9 Å, Zn at 1.9 Å", "on_the_relaxed_bare_face": "each element's outermost atom lies at a depth of 0.0 Å for O, 0.3 Å for Zn and 2.8 Å for Sn", "note": "The lattice lengths are the unstrained crystal's, and the bare levels the strained film's.", "hse06_gap_eV": 2.82, "r2scan_rvv10_gap_without_spin_orbit_coupling_eV": 1.53, "spin_orbit_coupling_included": true, "bare_ionisation_energy_eV": 6.54, "bare_electron_affinity_eV": 3.73}, "fit": "1 cell of Zn₂SnO₄(001) on 1 of SnF₃(100), with [010] along [011], in 37.7 Å² and 124 atoms; the film is strained by +2.6% and −1.6% in the plane and −0.5% along its normal", "values": {"valence_offset_eV": 0.83, "conduction_offset_eV": -0.32, "work_of_separation_J_per_m2": 0.99, "shortest_distance_across_A": 1.97, "interface_dipole_eV": -0.79, "alignment": "straddling (type I), with the lower conduction edge in Zn₂SnO₄ and the higher valence edge in Zn₂SnO₄"}, "standard_errors": {}, "definitions": {"valence_offset_eV": "The film's valence edge less the substrate's.", "conduction_offset_eV": "The film's conduction edge less the substrate's.", "work_of_separation_J_per_m2": "The energy to part the interface into two relaxed slabs, with the film still strained.", "shortest_distance_across_A": "The shortest distance between an atom of the substrate and one of the film.", "interface_dipole_eV": "How far joining raises the film's levels against the substrate's, from where a common vacuum level puts them."}, "search": ["the learned potential PET-MAD, with D3's dispersion, relaxed 32 placings of 2 pairs of endings, and has a work of separation of 1.09 J/m² for this one, against its own bare slabs", "SnF₃ ends, before relaxing and in one cell of its face, in F, Sn₂F₄ at 2.0 Å", "Zn₂SnO₄ ends, before relaxing and in one cell of its face, in Zn, Zn₂O₄ at 0.9 Å, Zn at 1.9 Å", "Zn₂SnO₄'s indices are on its ordered cell's axes, and its (001) is the (100) face of its parent spinel"], "other_endings": ["with Zn₂SnO₄ ending in Sn₂O₄, Zn at 1.2 Å, Zn₂O₄ at 2.2 Å, the search's own cells rank 0.81 J/m² behind in the same DFT, and that pair was taken no further"], "bonding": "shortest distance across 1.97 Å (Zn–F, the film's atom first); contacts within 1.17 times their covalent radii and 0.7 Å of both atoms' shortest: Zn–F 5.3 per nm² at 1.97–2.08 Å, O–Sn 2.7 per nm² at 2.04 Å", "structure": {"cell_A": [[6.14, 0.0, 0.0], [0.0, 6.14, 0.0], [0.0, 0.0, 60.48]], "symbols": "F Sn Sn F F F F F F Sn Sn F F F F F F Sn Sn F F F F F F Sn Sn F F F F F F Sn Sn F F F F F O O Sn Sn O O Zn O O Zn Zn O O Zn O O Sn Sn O O Zn O O Zn Zn O O Zn O O Sn Sn O O Zn O O Zn Zn O O Zn O O Sn Sn O O Zn O O Zn Zn O O Zn O O Sn Sn O O Zn O O Zn Zn O O Zn O O Sn Sn O O Zn O O Zn Zn O O Zn", "substrate_atoms": 40, "positions_from_the_learned_potential_A": [[6.09, 0.2, 7.89], [6.13, 5.79, 9.72], [3.08, 2.63, 9.57], [4.72, 1.02, 10.22], [1.42, 4.4, 9.51], [4.71, 4.39, 9.55], [1.4, 1.03, 10.18], [0.01, 5.29, 11.64], [3.07, 3.05, 11.72], [3.07, 3.07, 13.75], [6.14, 0.0, 13.75], [1.67, 4.47, 13.75], [4.47, 1.67, 13.75], [1.67, 1.67, 13.75], [4.47, 4.47, 13.75], [3.07, 3.07, 15.73], [6.14, 0.0, 16.1], [0.0, 0.0, 18.09], [3.07, 3.07, 18.09], [4.74, 1.4, 18.09], [1.4, 4.74, 18.09], [4.74, 4.74, 18.09], [1.4, 1.4, 18.09], [0.0, 0.0, 20.07], [3.07, 3.07, 20.45], [3.07, 3.07, 22.43], [0.0, 0.0, 22.43], [1.67, 4.47, 22.43], [4.47, 1.67, 22.43], [1.67, 1.67, 22.43], [4.47, 4.47, 22.43], [3.36, 3.15, 24.41], [5.99, 2.23, 24.31], [5.26, 3.37, 25.74], [2.12, 0.25, 26.44], [3.91, 4.54, 26.66], [0.62, 2.09, 26.71], [4.12, 1.95, 26.58], [5.51, 4.95, 24.59], [0.54, 4.53, 26.77], [4.06, 1.62, 52.59], [4.06, 5.04, 52.59], [5.58, 0.26, 52.37], [2.53, 0.26, 52.37], [0.99, 5.07, 52.53], [0.99, 1.59, 52.53], [4.05, 3.33, 51.46], [5.7, 0.26, 50.36], [2.41, 0.26, 50.36], [0.98, 4.83, 50.4], [0.99, 1.83, 50.4], [2.43, 3.33, 50.29], [5.68, 3.33, 50.29], [4.06, 0.26, 49.32], [0.99, 4.74, 48.23], [0.99, 1.92, 48.24], [2.52, 3.33, 48.23], [5.59, 3.33, 48.23], [4.06, 1.92, 48.2], [4.06, 4.74, 48.2], [0.98, 0.26, 47.05], [2.63, 3.33, 46.19], [5.48, 3.33, 46.19], [4.06, 1.8, 46.08], [4.06, 4.86, 46.08], [5.48, 0.26, 45.96], [2.63, 0.26, 45.96], [0.99, 3.33, 45.11], [4.05, 1.68, 43.92], [4.06, 4.98, 43.93], [5.59, 0.26, 43.93], [2.52, 0.26, 43.93], [0.99, 4.98, 43.93], [0.98, 1.68, 43.93], [4.05, 3.33, 42.74], [5.7, 0.26, 41.89], [2.41, 0.26, 41.89], [0.99, 4.86, 41.77], [0.99, 1.8, 41.77], [2.41, 3.33, 41.66], [5.7, 3.33, 41.66], [4.06, 0.26, 40.8], [0.98, 4.75, 39.62], [0.99, 1.91, 39.62], [2.52, 3.33, 39.62], [5.59, 3.33, 39.62], [4.06, 1.91, 39.62], [4.05, 4.75, 39.62], [0.98, 0.26, 38.44], [2.63, 3.33, 37.58], [5.48, 3.33, 37.58], [4.06, 1.8, 37.47], [4.06, 4.86, 37.47], [5.48, 0.26, 37.35], [2.63, 0.26, 37.35], [0.99, 3.33, 36.5], [4.05, 1.68, 35.31], [4.06, 4.98, 35.32], [5.59, 0.26, 35.31], [2.52, 0.26, 35.31], [0.99, 4.98, 35.31], [0.98, 1.68, 35.31], [4.05, 3.33, 34.13], [5.71, 0.23, 33.28], [2.4, 0.24, 33.28], [0.98, 4.86, 33.16], [0.97, 1.78, 33.17], [2.39, 3.32, 33.09], [5.7, 3.33, 33.06], [4.06, 0.25, 32.21], [0.99, 4.72, 30.98], [0.98, 1.91, 30.99], [2.53, 3.31, 31.06], [5.56, 3.33, 31.04], [4.04, 1.9, 31.06], [4.02, 4.75, 31.05], [0.89, 0.23, 29.76], [2.76, 3.3, 28.99], [5.41, 3.33, 29.0], [4.12, 1.69, 28.85], [4.08, 4.98, 28.86], [5.37, 0.24, 28.84], [2.46, 0.25, 28.46], [1.03, 3.26, 28.31]], "relaxed_positions_A": [[6.09, 0.2, 7.89], [6.13, 5.79, 9.72], [3.08, 2.63, 9.57], [4.72, 1.02, 10.22], [1.42, 4.4, 9.51], [4.71, 4.39, 9.55], [1.4, 1.03, 10.18], [0.01, 5.29, 11.64], [3.07, 3.05, 11.72], [3.07, 3.07, 13.75], [6.14, 0.0, 13.75], [1.67, 4.47, 13.75], [4.47, 1.67, 13.75], [1.67, 1.67, 13.75], [4.47, 4.47, 13.75], [3.07, 3.07, 15.73], [6.14, 0.0, 16.1], [0.0, 0.0, 18.09], [3.07, 3.07, 18.09], [4.74, 1.4, 18.09], [1.4, 4.74, 18.09], [4.74, 4.74, 18.09], [1.4, 1.4, 18.09], [0.0, 0.0, 20.07], [3.07, 3.07, 20.45], [3.07, 3.07, 22.43], [0.0, 0.0, 22.43], [1.67, 4.47, 22.43], [4.47, 1.67, 22.43], [1.67, 1.67, 22.43], [4.47, 4.47, 22.43], [3.35, 3.23, 24.43], [6.12, 2.55, 24.39], [5.11, 3.57, 25.65], [2.04, 0.29, 26.53], [3.88, 4.66, 26.74], [0.78, 1.94, 26.88], [4.26, 2.06, 26.6], [5.45, 5.24, 24.62], [0.49, 4.42, 26.73], [4.06, 1.59, 52.65], [4.06, 5.02, 52.65], [5.58, 0.24, 52.43], [2.53, 0.24, 52.43], [0.99, 5.05, 52.59], [0.99, 1.57, 52.59], [4.05, 3.31, 51.52], [5.7, 0.24, 50.43], [2.41, 0.24, 50.42], [0.98, 4.81, 50.46], [0.99, 1.81, 50.46], [2.43, 3.31, 50.35], [5.68, 3.31, 50.35], [4.06, 0.24, 49.38], [0.99, 4.72, 48.29], [0.99, 1.89, 48.3], [2.52, 3.31, 48.29], [5.59, 3.31, 48.29], [4.06, 1.9, 48.26], [4.06, 4.72, 48.26], [0.98, 0.24, 47.11], [2.63, 3.31, 46.25], [5.48, 3.31, 46.25], [4.06, 1.77, 46.14], [4.06, 4.84, 46.14], [5.48, 0.24, 46.03], [2.63, 0.24, 46.03], [0.99, 3.31, 45.17], [4.05, 1.66, 43.99], [4.06, 4.95, 43.99], [5.59, 0.24, 43.99], [2.52, 0.24, 43.99], [0.99, 4.95, 43.99], [0.99, 1.66, 43.99], [4.05, 3.31, 42.8], [5.7, 0.24, 41.95], [2.41, 0.24, 41.95], [0.99, 4.84, 41.84], [0.99, 1.77, 41.83], [2.41, 3.31, 41.72], [5.7, 3.31, 41.72], [4.06, 0.24, 40.86], [0.98, 4.73, 39.68], [0.99, 1.88, 39.68], [2.52, 3.31, 39.68], [5.59, 3.31, 39.68], [4.06, 1.89, 39.68], [4.05, 4.73, 39.68], [0.98, 0.24, 38.5], [2.63, 3.31, 37.64], [5.48, 3.31, 37.64], [4.06, 1.77, 37.53], [4.06, 4.84, 37.53], [5.48, 0.24, 37.41], [2.63, 0.24, 37.41], [0.99, 3.31, 36.56], [4.05, 1.66, 35.37], [4.06, 4.95, 35.38], [5.59, 0.24, 35.37], [2.52, 0.24, 35.37], [0.99, 4.95, 35.37], [0.99, 1.66, 35.37], [4.05, 3.31, 34.19], [5.71, 0.24, 33.34], [2.41, 0.24, 33.34], [0.99, 4.85, 33.22], [0.99, 1.77, 33.22], [2.4, 3.31, 33.13], [5.71, 3.31, 33.12], [4.06, 0.24, 32.26], [1.0, 4.71, 31.04], [0.99, 1.9, 31.04], [2.54, 3.3, 31.1], [5.57, 3.31, 31.1], [4.05, 1.89, 31.1], [4.04, 4.73, 31.1], [0.87, 0.23, 29.82], [2.75, 3.3, 29.05], [5.43, 3.32, 29.07], [4.12, 1.7, 28.87], [4.07, 4.97, 28.93], [5.36, 0.24, 28.89], [2.45, 0.24, 28.53], [1.02, 3.22, 28.36]], "largest_force_eV_per_A": 0.069}, "notes_on_the_results": {"warnings": ["The joined cell has rearranged, moving an atom of F in SnF₃ by 3.8 Å, and another search could end elsewhere.", "Alone, the slab of Zn₂SnO₄ has rearranged, moving an atom of Zn by 2.3 Å. Its bare levels are that slab's, and the work is measured against it.", "The joined cell is the search's own, and wasn't started again from the lower bare film, so it may not be the lowest. A lower one would have a higher work, and could have another line-up and dipole.", "The comparison with measurements had each search's own bare slabs and joined cell, so it doesn't test a work that is found this way."]}, "run_times": ["structure search with the learned potential PET-MAD and D3 (124 atoms): 607 s on 16 vCPUs (AMD EPYC).", "r²SCAN+rVV10 potentials and edges of a bulk crystal in our DFT code, 2 runs (8 to 14 atoms): 5 to 10 s each on 16 vCPUs (AMD EPYC).", "HSE06 band edges of a bulk crystal in our DFT code, 2 runs (8 to 14 atoms): 7 to 15 s each on 16 vCPUs (AMD EPYC).", "r²SCAN+rVV10 relaxation of a slab in our DFT code, 5 runs (40 to 124 atoms): 38 to 618 s each on 16 vCPUs (AMD EPYC, Intel Xeon).", "r²SCAN+rVV10 single point of a slab in our DFT code, 5 runs (40 to 124 atoms): 32 to 188 s each on 16 vCPUs (AMD EPYC).", "r²SCAN+rVV10 relaxation of the film that starts from the table's slab in our DFT code (84 atoms): 214 s on 16 vCPUs (Intel Xeon).", "r²SCAN+rVV10 single point of the film that starts from the table's slab in our DFT code (84 atoms): 62 s on 16 vCPUs (Intel Xeon).", "HSE06 band edges of SnF₃, at listed points and over the zone, in our DFT code (8 atoms): 15 s on 16 vCPUs (AMD EPYC).", "HSE06 band edges of Zn₂SnO₄, at listed points and over the zone, in our DFT code (14 atoms): 13 s on 16 vCPUs (Intel Xeon)."]}